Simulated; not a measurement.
{"series": "Wet etching of Si(OH)₃–OH by HF", "what_changes": "the number of explicit waters", "about": "These values are gathered from the members' own records, and the series may have further members that aren't given here. A pair of members is compared in the methods that have both. The methods disagree on it if two put it in opposite orders, each by more than any stated margin, and it's otherwise too close to tell if one is within that margin. Signs are counted likewise. A percentage is null where the mean size is within the margin. Agreement between methods doesn't show that they're right.", "quantities": [{"quantity": "the free-energy barrier at 25 °C, in kJ/mol, as the largest rise from the separate reactants, their complex or an intermediate", "methods_and_checks": ["Each cluster is a free molecule, whose name gives the bond that breaks after a dash, or as atoms 1 and 2 of its SMILES, and one step's rate isn't a film's etch rate. The functionals' values are def2-TZVPD single points by PySCF 2.15.1, in SMD water unless another continuum is named, on B3LYP-D4's structures, which a learned potential proposed, and with B3LYP-D4's vibrations. Any CCSD(T) is Psi4 1.11's DLPNO, with MP2's correction to the basis limit and ωB97M-V's solvation. The separate reactants are the cluster alone, and the etchant with its waters, each at 1 mol/L but for water, which is pure. Every method's barrier is along the path whose top is the lowest found by ωB97M-V, though it may start from a minimum beside that path, and every method's highest free energy is on that same path, which needn't be the lowest by the other methods. These calculations missed their check against measurements. ωB97M-V's barriers are 13 kJ/mol (17%) off on average for molecules in water, and order 49 of 53 clearly different pairs rightly, but its differences are about as far off as the measured ones are large. Against films' etch rates it's 27 kJ/mol (30%) off for Si, Ge and their compounds, and 44 (54%) too low for metals' oxides. It orders only 24 of 35 clear pairs of films rightly, and wrongly makes nitride faster than silica in dilute HF, and Ge slower than Si in H₂O₂."], "members": [{"member": "no further water molecules", "note": "Associative.", "ωB97M-V": 94.2, "PBE0-D3(BJ)": 96.3, "r²SCAN-D4": 88.3, "LC-ωPBE-D3(BJ)": 96.1, "CCSD(T)": 105.5, "ωB97M-V in C-PCM": 99.3}, {"member": "1 further water molecule", "note": "Associative.", "ωB97M-V": 77.8, "PBE0-D3(BJ)": 81.1, "r²SCAN-D4": 70.6, "LC-ωPBE-D3(BJ)": 82.4, "CCSD(T)": 86.3, "ωB97M-V in C-PCM": 86.9}, {"member": "2 further water molecules", "note": "Associative.", "ωB97M-V": 65.5, "PBE0-D3(BJ)": 66.6, "r²SCAN-D4": 56.1, "LC-ωPBE-D3(BJ)": 70.0, "CCSD(T)": 75.4, "ωB97M-V in C-PCM": 77.1}, {"member": "3 further water molecules", "note": "Associative.", "ωB97M-V": 64.0, "PBE0-D3(BJ)": 66.2, "r²SCAN-D4": 57.3, "LC-ωPBE-D3(BJ)": 68.7, "CCSD(T)": 72.3, "ωB97M-V in C-PCM": 70.6}, {"member": "4 further water molecules", "note": "Associative.", "ωB97M-V": 60.4, "PBE0-D3(BJ)": 60.1, "r²SCAN-D4": 51.2, "LC-ωPBE-D3(BJ)": 63.4, "CCSD(T)": 71.0, "ωB97M-V in C-PCM": 68.0}, {"member": "6 further water molecules", "note": "Associative.", "ωB97M-V": 57.7, "PBE0-D3(BJ)": 57.6, "r²SCAN-D4": 49.5, "LC-ωPBE-D3(BJ)": 62.5, "ωB97M-V in C-PCM": 62.9}], "agreement": {"margin": 4.0, "all methods": {"on_each_member's_sign": {"agree": 6, "disagree": 0}, "on_each_pair's_order": {"agree": 12, "disagree": 0, "too_close_to_tell": 3}}, "PBE0-D3(BJ) against ωB97M-V": {"on_each_member's_sign": {"agree": 6, "disagree": 0}, "on_each_pair's_order": {"agree": 12, "disagree": 0, "too_close_to_tell": 3}, "mean_difference": 1.38, "mean_absolute_difference_as_percent_of_the_mean_size": 2.2, "mean_absolute_difference_in_changes_between_members_as_percent_of_their_mean_size": 11.0}, "r²SCAN-D4 against ωB97M-V": {"on_each_member's_sign": {"agree": 6, "disagree": 0}, "on_each_pair's_order": {"agree": 12, "disagree": 0, "too_close_to_tell": 3}, "mean_difference": -7.77, "mean_absolute_difference_as_percent_of_the_mean_size": 11.1, "mean_absolute_difference_in_changes_between_members_as_percent_of_their_mean_size": 11.0}, "LC-ωPBE-D3(BJ) against ωB97M-V": {"on_each_member's_sign": {"agree": 6, "disagree": 0}, "on_each_pair's_order": {"agree": 12, "disagree": 0, "too_close_to_tell": 3}, "mean_difference": 3.92, "mean_absolute_difference_as_percent_of_the_mean_size": 5.6, "mean_absolute_difference_in_changes_between_members_as_percent_of_their_mean_size": 8.3}, "ωB97M-V in C-PCM against ωB97M-V": {"on_each_member's_sign": {"agree": 6, "disagree": 0}, "on_each_pair's_order": {"agree": 12, "disagree": 0, "too_close_to_tell": 3}, "mean_difference": 7.53, "mean_absolute_difference_as_percent_of_the_mean_size": 10.8, "mean_absolute_difference_in_changes_between_members_as_percent_of_their_mean_size": 19.1}, "CCSD(T) against ωB97M-V": {"on_each_member's_sign": {"agree": 5, "disagree": 0}, "on_each_pair's_order": {"agree": 8, "disagree": 0, "too_close_to_tell": 2}, "mean_difference": 9.72, "mean_absolute_difference_as_percent_of_the_mean_size": 13.4, "mean_absolute_difference_in_changes_between_members_as_percent_of_their_mean_size": 10.0}}}, {"quantity": "the path's highest free energy above the separate reactants at 25 °C, in kJ/mol", "methods_and_checks": ["Each cluster is a free molecule, whose name gives the bond that breaks after a dash, or as atoms 1 and 2 of its SMILES, and one step's rate isn't a film's etch rate. The functionals' values are def2-TZVPD single points by PySCF 2.15.1, in SMD water unless another continuum is named, on B3LYP-D4's structures, which a learned potential proposed, and with B3LYP-D4's vibrations. Any CCSD(T) is Psi4 1.11's DLPNO, with MP2's correction to the basis limit and ωB97M-V's solvation. The separate reactants are the cluster alone, and the etchant with its waters, each at 1 mol/L but for water, which is pure. Every method's barrier is along the path whose top is the lowest found by ωB97M-V, though it may start from a minimum beside that path, and every method's highest free energy is on that same path, which needn't be the lowest by the other methods. These calculations missed their check against measurements. ωB97M-V's barriers are 13 kJ/mol (17%) off on average for molecules in water, and order 49 of 53 clearly different pairs rightly, but its differences are about as far off as the measured ones are large. Against films' etch rates it's 27 kJ/mol (30%) off for Si, Ge and their compounds, and 44 (54%) too low for metals' oxides. It orders only 24 of 35 clear pairs of films rightly, and wrongly makes nitride faster than silica in dilute HF, and Ge slower than Si in H₂O₂."], "members": [{"member": "no further water molecules", "ωB97M-V": 94.2, "PBE0-D3(BJ)": 96.3, "r²SCAN-D4": 88.3, "LC-ωPBE-D3(BJ)": 96.1, "CCSD(T)": 105.5, "ωB97M-V in C-PCM": 99.3}, {"member": "1 further water molecule", "ωB97M-V": 77.8, "PBE0-D3(BJ)": 81.1, "r²SCAN-D4": 70.6, "LC-ωPBE-D3(BJ)": 82.4, "CCSD(T)": 86.3, "ωB97M-V in C-PCM": 86.9}, {"member": "2 further water molecules", "ωB97M-V": 65.5, "PBE0-D3(BJ)": 66.6, "r²SCAN-D4": 56.1, "LC-ωPBE-D3(BJ)": 70.0, "CCSD(T)": 75.4, "ωB97M-V in C-PCM": 77.1}, {"member": "3 further water molecules", "ωB97M-V": 64.0, "PBE0-D3(BJ)": 66.2, "r²SCAN-D4": 57.3, "LC-ωPBE-D3(BJ)": 68.7, "CCSD(T)": 72.3, "ωB97M-V in C-PCM": 70.6}, {"member": "4 further water molecules", "ωB97M-V": 60.4, "PBE0-D3(BJ)": 60.1, "r²SCAN-D4": 51.2, "LC-ωPBE-D3(BJ)": 63.4, "CCSD(T)": 71.0, "ωB97M-V in C-PCM": 68.0}, {"member": "6 further water molecules", "ωB97M-V": 57.7, "PBE0-D3(BJ)": 57.6, "r²SCAN-D4": 49.5, "LC-ωPBE-D3(BJ)": 62.5, "ωB97M-V in C-PCM": 62.9}], "agreement": {"margin": 4.0, "all methods": {"on_each_member's_sign": {"agree": 6, "disagree": 0}, "on_each_pair's_order": {"agree": 12, "disagree": 0, "too_close_to_tell": 3}}, "PBE0-D3(BJ) against ωB97M-V": {"on_each_member's_sign": {"agree": 6, "disagree": 0}, "on_each_pair's_order": {"agree": 12, "disagree": 0, "too_close_to_tell": 3}, "mean_difference": 1.38, "mean_absolute_difference_as_percent_of_the_mean_size": 2.2, "mean_absolute_difference_in_changes_between_members_as_percent_of_their_mean_size": 11.0}, "r²SCAN-D4 against ωB97M-V": {"on_each_member's_sign": {"agree": 6, "disagree": 0}, "on_each_pair's_order": {"agree": 12, "disagree": 0, "too_close_to_tell": 3}, "mean_difference": -7.77, "mean_absolute_difference_as_percent_of_the_mean_size": 11.1, "mean_absolute_difference_in_changes_between_members_as_percent_of_their_mean_size": 11.0}, "LC-ωPBE-D3(BJ) against ωB97M-V": {"on_each_member's_sign": {"agree": 6, "disagree": 0}, "on_each_pair's_order": {"agree": 12, "disagree": 0, "too_close_to_tell": 3}, "mean_difference": 3.92, "mean_absolute_difference_as_percent_of_the_mean_size": 5.6, "mean_absolute_difference_in_changes_between_members_as_percent_of_their_mean_size": 8.3}, "ωB97M-V in C-PCM against ωB97M-V": {"on_each_member's_sign": {"agree": 6, "disagree": 0}, "on_each_pair's_order": {"agree": 12, "disagree": 0, "too_close_to_tell": 3}, "mean_difference": 7.53, "mean_absolute_difference_as_percent_of_the_mean_size": 10.8, "mean_absolute_difference_in_changes_between_members_as_percent_of_their_mean_size": 19.1}, "CCSD(T) against ωB97M-V": {"on_each_member's_sign": {"agree": 5, "disagree": 0}, "on_each_pair's_order": {"agree": 8, "disagree": 0, "too_close_to_tell": 2}, "mean_difference": 9.72, "mean_absolute_difference_as_percent_of_the_mean_size": 13.4, "mean_absolute_difference_in_changes_between_members_as_percent_of_their_mean_size": 10.0}}}]}